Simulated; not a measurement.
{"title": "Diffusion of Cu through ordered TiAlN₂, as an interstitial", "series": ["Cu in conducting nitrides, between the sites", "Guests in ordered TiAlN₂, between the sites"], "method": "Plane-wave PAW DFT in our DFT code, in a neutral periodic cell of the ideal crystal, of fixed size, at 0 K, with no zero-point energy or spin–orbit coupling. The learned potential PET-OMat-S 1.0 proposed starting structures, and gives none of the values. r²SCAN relaxed them with quicker settings: a 2×2×2 k-mesh, a smearing of 0.2 eV, coarser grids, larger cores for a host's late metals, and plane waves that fade out around 390 eV. r²SCAN's energies are single points at those structures, on a 6×6×6 mesh (interpolated from a coarser one) with that cutoff at 510 eV and a search for lower electronic and magnetic states, and are extrapolated from a smearing of 0.1 eV to none. PBEsol, RPBE and optB86b-vdW gave single points on the coarse mesh, with spin only where r²SCAN has moments and with those structures stretched to each one's own lattice, and take r²SCAN's correction for the mesh. HSE06 did likewise at r²SCAN's lattice, for r²SCAN's lowest form and highest saddle alone, though a hybrid on so coarse a mesh is unreliable in a conductor.", "search": "The potential found 5 forms and tried 22 paths between them. r²SCAN then made 7 relaxations, screened the saddles that could matter by single points, and made 2 climbing-image elastic bands, from bent starts. No saddle's vibrations were calculated. The search lets the guest push out a host atom that stays near, but adds no other defect to the ideal crystal. This is diffusion through the perfect lattice, while in a real film grain boundaries are often much faster.", "definitions": "The migration barrier is the highest saddle of the lowest path found on which the guest can travel without end, over the defect's lowest form. The highest saddle over the guest's own element is the solution energy plus the barrier. The guest comes from face-centred cubic Cu. A relaxation volume is by how much the defect would swell the crystal at a fixed shape (which the bulk modulus also assumes), and directions are on the conventional cell's three axes.", "known_errors": "Interstitials' barriers in compounds haven't been checked against measurements. In tests, a final mesh 1.6 times as dense moved 9 barriers by 0.01 eV on average (0.4% of their size, and 0.03 eV at most), and 21 vacancies' formation energies by 0.03 eV on average (1.4% of their size, and 0.13 eV at most). Cells of twice the size moved 14 barriers by 0.09 eV on average (3.0% of their size, and 0.39 eV at most), and 12 vacancies' formation energies by 0.07 eV on average (2.3% of their size, and 0.29 eV at most). VASP in our DFT code's place moved 7 barriers by 0.01 eV on average (0.3% of their size, and 0.02 eV at most), and 4 vacancies' formation energies by 0.01 eV on average (0.3% of their size, and 0.02 eV at most). The search can miss a lower path or form. Of 53 routes that a test searched again, twice as hard and with other potentials, 4 ended with a saddle or a resting form over 0.1 eV lower, and 2 with one that much higher, by up to 23% of the barrier. ", "host": {"name": "ordered TiAlN₂", "structure": "rock salt with its two metals in the γ-LiFeO₂ order, as a model of the random alloy", "space_group": "I4_1/amd (141)", "r²SCAN lattice constants, Å": [4.155, 4.155, 8.316], "r²SCAN bulk modulus, GPa": 278, "supercell": "128 sites, at least 11.75 Å from their images", "formation energy, eV per atom": {"r²SCAN": -1.56, "PBEsol": -1.51, "RPBE": -1.14, "optB86b-vdW": -1.54}, "r²SCAN mean Bader charges, e": {"Ti": 1.85, "Al": 2.54, "N": -2.19}}, "values": {"migration barrier, eV": {"r²SCAN": 1.01, "PBEsol": 0.99, "RPBE": 0.94, "optB86b-vdW": 0.95, "HSE06": 1.01}, "solution energy, eV": {"r²SCAN": 7.88, "PBEsol": 7.56, "RPBE": 7.39, "optB86b-vdW": 7.58}, "highest saddle over the guest's own element, eV": {"r²SCAN": 8.9, "PBEsol": 8.55, "RPBE": 8.33, "optB86b-vdW": 8.54}, "directions": "That barrier is for travel in all three dimensions.", "agreement": "r²SCAN, PBEsol, RPBE and optB86b-vdW put the migration barrier from 0.94 to 1.01 eV, a spread of 7% of r²SCAN's value."}, "rates": {"about": "Each is log₁₀ of a rate in s⁻¹, as ν exp(−E/kT) with that functional's energy. ν is 4.1 THz, the frequency in a sine-shaped well of the limiting hop's r²SCAN height, length and mass. That leaves out the entropy and the number of equivalent hops, which can add two or more decades, and an error of 0.1 eV is 0.75 decades at 400 °C.", "one interstitial's passages over the highest saddle": {"100 °C": {"r²SCAN": -1.1, "PBEsol": -0.8, "RPBE": -0.1, "optB86b-vdW": -0.3}, "400 °C": {"r²SCAN": 5.0, "PBEsol": 5.2, "RPBE": 5.6, "optB86b-vdW": 5.5}, "800 °C": {"r²SCAN": 7.9, "PBEsol": 8.0, "RPBE": 8.2, "optB86b-vdW": 8.1}}}, "the lowest form, in r²SCAN": {"form": "The guest lies off the sites, 1.6 Å from the nearest.", "guest's nearest atoms' distances, Å": {"N": [1.85, 1.85, 2.06, 2.06], "Al": [2.12, 2.12], "Ti": [2.24, 2.24]}, "guest's Bader charge, e": 0.09, "guest's Bader volume, Å³": 9.3, "guest's moment, μB": 0.0, "relaxation volume, Å³": 18.5, "atoms around the guest (x y z from it, Å)": "N -1.29 -0.78 1.07; N 1.29 -0.78 -1.07; N -1.05 1.35 -1.15; N 1.05 1.35 1.15; Al 1.40 -0.97 1.26; Al -1.41 -0.97 -1.26; Ti 1.20 1.44 -1.22; Ti -1.20 1.44 1.22; Ti -1.07 -2.82 1.05; Ti 1.07 -2.82 -1.05; N -1.06 -2.84 -1.15; N 1.06 -2.84 1.15; N 1.05 -0.77 3.07; N -1.05 -0.77 -3.07; Ti 1.07 -0.76 -3.14; Ti -1.07 -0.76 3.14; N -3.22 -0.77 -0.95; N 3.22 -0.77 0.95; Al -3.20 -0.77 1.05; Al 3.20 -0.77 -1.05"}, "the highest saddle, in r²SCAN": {"on a hop in which": "the guest moves 2.12 Å", "guest's nearest atoms' distances, Å": {"N": [1.8, 1.81, 2.26, 2.26], "Al": [1.98], "Ti": [2.13]}, "guest's Bader charge, e": 0.23, "guest's Bader volume, Å³": 9.0, "guest's moment, μB": 0.0, "relaxation volume, Å³": 18.4, "atoms around the guest (x y z from it, Å)": "N 0.91 -1.55 0.12; N -1.56 0.91 -0.12; Al 1.40 1.40 0.00; Ti -1.51 -1.50 0.00; N 0.87 0.89 1.88; N 0.89 0.88 -1.88; Ti 0.84 -1.27 -2.07; Ti -1.28 0.84 2.07; Al 0.84 -1.34 2.07; Al -1.34 0.84 -2.07; N -1.27 -1.27 -2.16; N -1.28 -1.27 2.16; Ti 2.93 -1.29 0.00; Ti -1.30 2.93 -0.01; N 3.10 0.86 -0.11; N 0.86 3.10 0.10"}, "path": {"about": "Energies here are r²SCAN's with the quicker settings, over form A, which is the lowest with the final ones. These hops can be repeated without end, and each round advances the guest by 2.08 Å along [0 0 1] on average.", "forms": {"A": {"energy, eV": 0.0, "form": "The guest lies off the sites, 1.6 Å from the nearest."}}, "hops": [{"from": "A", "to": "A", "in which": "the guest moves 2.12 Å", "top, eV": 1.01}]}, "run_times": ["r²SCAN relaxation of the perfect supercell, in our DFT code (128 atoms): 61 s on 16 vCPUs (AMD EPYC).", "r²SCAN single points at the full cutoff, on the fine mesh with a search for lower electronic states, and on the coarse mesh, in our DFT code, 4 runs (128 to 129 atoms): 960 to 2,237 s each on 16 vCPUs (AMD EPYC).", "single points in PBEsol, RPBE, optB86b-vdW, in our DFT code, 2 runs (128 to 129 atoms): 77 to 221 s each on 8 vCPUs (AMD EPYC).", "relaxations of a reference crystal or molecule in each functional, in our DFT code, 10 runs (1 to 8 atoms): 4 to 107 s each on 8 vCPUs (AMD EPYC).", "a search for forms and paths with the learned potential PET-OMat-S 1.0, which only proposes structures (129 atoms): 389 s on 8 vCPUs (AMD EPYC).", "a stretch of the search for the lowest path, which is many r²SCAN relaxations and elastic bands, in our DFT code (129 atoms): 461 s on 16 vCPUs (AMD EPYC).", "single points in HSE06, in our DFT code (129 atoms): 47 s on one H200."]}